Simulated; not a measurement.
{"material": "P6₃/mmc Pt₂B(0001) on F-43m GaAs(111)B", "family": "metals on semiconductors and insulators", "design": {"substrate": "GaAs", "film": "Pt2B", "fit": 1}, "method": "One abrupt interface between two stoichiometric slabs in vacuum, at 0 K, with the film strained to the substrate. Indices are on the axes of each space group's standard setting. Each crystal was relaxed beforehand in r²SCAN+rVV10 in VASP. The learned potential PET-MAD ranked its faces and endings, and with D3 chose the arrangement, and but for magnetic metals and some other magnets set the film's thinning and inner displacements and each slab's far face, which DFT holds as they are. r²SCAN+rVV10 in our DFT code (PAW, 480 eV, dipole correction) relaxed up to 6 Å on each side of the interface, and the same atoms of each slab alone, for up to three pairs of endings. The values are those of the pair with the highest work of separation less the cost of its two cuts, which is the potential's less what the bare slabs gain in DFT. Band edges are those of the unstrained bulk crystals in HSE06, plus any spin–orbit shift from r²SCAN in VASP, lined up by the atoms' potentials in each slab's middle, and followed to the interface along any field there.", "check_against_measurements": {"summary": "The barriers were compared with published measurements on 249 pairs, whatever face was measured and with a pair's two barriers related by its measured gap, and were 0.45 eV off for electrons and 0.53 for holes (root mean square), with the largest misses on wide gaps. Their differences between two substrates under one metal beat predicting none, though for electrons only narrowly without the gaps of over 5 eV, but those between two metals on one substrate didn't: they were 0.44 eV off against 0.38, though 70% of those measured at 0.2 eV or more had the right sign. The works were compared with those of 62 pairs, mostly from liquid drops on ceramics or glass and then raised by 28% (the median by which the solid metals' calculated surface energies exceed their liquids' measured surface tensions), and were 0.76 J/m² too high on average, most of all on nitrides, SiC and diamond, and their differences were worse than predicting none (1.04 against 0.54 J/m²). The dipole is unchecked. Where two metals' barriers were calculated to differ by 0.65 eV or more, the measured difference was typically a third of that, so a ranking of metals is the calculation's, and may not hold in real contacts. The 25 electron barriers that were calculated at 0.6 eV or less, with 1.5 eV or more for holes, were 0.5 eV too low on average. About a fifth of the library was added after this comparison: most of its magnets, ordered alloys and semimetals, every crystal of over 24 atoms, and those with Pr, Nd or a noble gas. Eleven electron barriers with those metals, seven of them Cr's, were then 0.77 eV off, or 0.43 without Cr on BN, which was 2.2 eV too low. Three more were stopped unfinished.", "properties": {"electron barrier": {"bar": "missed, with an error in a change of substrate of 0.63 eV, against a bar of 0.40 and 1.31 for predicting no change", "least_change_taken_as_resolved": "0.65 eV"}, "hole barrier": {"bar": "missed, with an error in a change of substrate of 0.80 eV, against a bar of 0.40 and 1.71 for predicting no change", "least_change_taken_as_resolved": "0.8 eV"}}, "failed": {"a barrier's change between two metals on one substrate": "an error of 0.44 eV, against a bar of 0.40 and 0.38 for predicting no change", "work of separation": "an error in a change of 1.04 J/m², against a bar of 0.45 and 0.54 for predicting no change"}}, "known_limit": "Against measurements of liquid metals on crystals with a gap, this method's works of separation did worse than predicting no change. They are those of ideal, clean faces, and can be many times the measured ones, above all on diamond, SiC and nitrides. Our DFT code often warns that a k-mesh, which is shifted off Γ, lacks the crystal's symmetry. For 107 bulk crystals with that warning, the HSE06 gaps were within 0.1 eV of VASP's. Its effect on the slabs is untested.", "warnings": ["Nothing tests how far the two crystals would react in time, or whether this interface could be grown. Other faces, endings or oxygen contents can give very different values."], "caution": "Some of these results are doubtful; see the notes after them.", "substrate": {"formula": "GaAs", "space_group": "F-43m", "lattice_lengths_A": [5.65, 5.65, 5.65], "face": "(111)B", "cells_in_the_ending": 4, "outer_planes_before_relaxing": "As₃, Ga₄ at 0.8 Å", "on_the_relaxed_bare_face": "each element's outermost atom lies at a depth of 0.0 Å for As and 1.1 Å for Ga", "hse06_gap_eV": 1.31, "r2scan_rvv10_gap_without_spin_orbit_coupling_eV": 1.02, "spin_orbit_coupling_included": true, "bare_ionisation_energy_eV": 5.85, "bare_electron_affinity_eV": 4.54}, "film": {"formula": "Pt2B", "space_group": "P6_3/mmc", "lattice_lengths_A": [2.923, 2.923, 10.326], "face": "(0001)", "cells_in_the_ending": 1, "outer_planes_before_relaxing": "Pt, B at 1.4 Å, Pt at 2.8 Å", "on_the_relaxed_bare_face": "each element's outermost atom lies at a depth of 0.0 Å for Pt and 1.3 Å for B", "note": "The lattice lengths are the unstrained crystal's, and the bare levels the strained film's.", "bare_work_function_eV": 5.33}, "fit": "7 cells of Pt₂B(0001) on 4 of GaAs(111)B, with [41-50] along [10-1], in 55.3 Å² and 119 atoms; the film is strained by +3.3% and +3.3% in the plane and −2.7% along its normal", "values": {"electron_barrier_eV": 0.91, "hole_barrier_eV": 0.39, "work_of_separation_J_per_m2": 2.57, "shortest_distance_across_A": 2.46, "interface_dipole_eV": -0.13}, "standard_errors": {}, "definitions": {"electron_barrier_eV": "The substrate's conduction edge less the Fermi level.", "hole_barrier_eV": "The Fermi level less the substrate's valence edge.", "work_of_separation_J_per_m2": "The energy to part the interface into two relaxed slabs, with the film still strained.", "shortest_distance_across_A": "The shortest distance between an atom of the substrate and one of the film.", "interface_dipole_eV": "How far joining raises the film's levels against the substrate's, from where a common vacuum level puts them."}, "search": ["the learned potential PET-MAD, with D3's dispersion, relaxed 32 placings of 2 pairs of endings, and has a work of separation of 2.24 J/m² for this one", "GaAs(111)B is made neutral by a partly filled outer plane, and ends, before relaxing and in 4 cells of its face, in As₃, Ga₄ at 0.8 Å", "Pt₂B ends, before relaxing and in one cell of its face, in Pt, B at 1.4 Å, Pt at 2.8 Å"], "other_endings": ["in the same DFT with GaAs ending in Ga, As₄ at 2.4 Å, which ranks 0.18 J/m² behind: electron barrier 1.18 eV, hole barrier 0.12 eV, dipole +0.60 eV and work of separation 2.26 J/m², with a bare ionisation energy of 4.86 eV for GaAs and Pt–Ga nearest across (its joined cell's furthest atom, of Ga, moved 1.23 Å; less sure, for states deep in a bare slab's gap, a rearranged joined cell and a rearranged bare slab)"], "bonding": "shortest distance across 2.46 Å (Pt–Ga, the film's atom first); contacts within 1.17 times their covalent radii and 0.7 Å of both atoms' shortest: Pt–Ga 10.9 per nm² at 2.46–2.75 Å, Pt–As 10.9 per nm² at 2.54–2.58 Å", "structure": {"cell_A": [[7.99, 0.0, 0.0], [-3.995, 6.919, 0.0], [0.0, 0.0, 50.4]], "symbols": "As Ga Ga Ga Ga As As As As Ga Ga Ga Ga As As As As Ga Ga Ga Ga As As As As Ga Ga Ga Ga As As As As Ga Ga Ga Ga As As As As Ga Ga Ga Ga As As As As Ga Ga Ga Ga As As As Pt B Pt Pt B Pt Pt B Pt Pt B Pt Pt B Pt Pt B Pt Pt B Pt Pt B Pt Pt B Pt Pt B Pt Pt B Pt Pt B Pt Pt B Pt Pt B Pt Pt B Pt Pt B Pt Pt B Pt Pt B Pt Pt B Pt Pt B Pt Pt B Pt", "substrate_atoms": 56, "positions_from_the_learned_potential_A": [[-2.0, 5.76, 6.9], [-3.78, 6.79, 8.46], [-2.0, 3.7, 8.46], [-0.22, 6.79, 8.47], [1.99, 3.46, 9.34], [-0.03, 4.62, 9.6], [1.99, 1.13, 9.6], [4.02, 4.62, 9.61], [5.98, 1.15, 8.98], [2.0, 1.17, 12.02], [0.01, 4.61, 12.02], [5.99, 1.16, 11.7], [3.98, 4.61, 12.03], [2.0, 5.77, 12.76], [3.99, 2.31, 12.76], [-2.0, 5.77, 12.76], [-0.0, 2.31, 12.76], [3.99, 2.31, 15.21], [2.0, 5.77, 15.21], [0.0, 2.31, 15.21], [-2.0, 5.77, 15.21], [0.0, 0.0, 16.02], [5.99, 3.46, 16.02], [3.99, 0.0, 16.02], [2.0, 3.46, 16.02], [5.99, 3.46, 18.47], [0.0, 0.0, 18.47], [2.0, 3.46, 18.47], [3.99, 0.0, 18.47], [2.0, 1.15, 19.28], [-0.0, 4.61, 19.28], [5.99, 1.15, 19.28], [3.99, 4.61, 19.28], [-0.0, 4.61, 21.73], [2.0, 1.15, 21.73], [3.99, 4.61, 21.73], [5.99, 1.15, 21.73], [3.99, 2.31, 22.54], [2.0, 5.77, 22.54], [0.0, 2.31, 22.54], [-2.0, 5.77, 22.54], [1.99, 5.72, 24.96], [3.99, 2.31, 25.07], [-1.96, 5.78, 24.96], [-0.03, 2.34, 24.97], [-1.98, 3.52, 25.87], [7.99, 0.0, 25.63], [1.94, 3.45, 25.87], [0.04, 6.88, 25.86], [3.99, 6.92, 28.03], [-1.73, 3.65, 28.35], [0.02, 6.6, 28.33], [1.7, 3.6, 28.35], [2.03, 1.08, 28.77], [3.91, 4.61, 28.76], [6.03, 1.22, 28.76], [4.57, 0.66, 43.5], [2.85, 0.99, 42.24], [4.56, 0.67, 40.81], [2.85, 0.99, 38.52], [4.56, 0.66, 37.17], [2.85, 0.99, 35.82], [4.53, 0.65, 33.53], [2.86, 0.98, 32.27], [4.66, 0.62, 30.85], [-2.28, 6.59, 43.5], [-0.0, 0.0, 42.24], [-2.29, 6.6, 40.81], [7.98, 0.01, 38.52], [-2.29, 6.6, 37.17], [7.98, 0.01, 35.82], [-2.34, 6.59, 33.58], [3.98, 6.91, 32.14], [-2.18, 6.63, 30.93], [0.0, 4.61, 43.5], [-1.71, 4.95, 42.24], [-0.01, 4.62, 40.81], [-1.72, 4.95, 38.52], [-0.0, 4.62, 37.17], [-1.72, 4.95, 35.82], [-0.01, 4.61, 33.18], [-1.79, 4.97, 32.24], [-0.0, 4.63, 29.75], [2.86, 5.6, 43.5], [1.14, 5.94, 42.24], [2.85, 5.61, 40.81], [1.14, 5.94, 38.52], [2.85, 5.61, 37.17], [1.14, 5.94, 35.82], [2.86, 5.64, 33.58], [1.18, 5.96, 32.23], [2.82, 5.46, 30.93], [5.14, 3.62, 43.5], [3.42, 3.96, 42.24], [5.13, 3.63, 40.81], [3.42, 3.96, 38.52], [5.13, 3.63, 37.17], [3.42, 3.96, 35.82], [5.14, 3.6, 33.53], [3.4, 3.94, 32.27], [5.1, 3.74, 30.85], [-0.57, 1.65, 43.5], [5.71, 1.98, 42.24], [-0.58, 1.65, 40.81], [5.7, 1.98, 38.52], [-0.58, 1.65, 37.17], [5.7, 1.98, 35.82], [-0.57, 1.6, 33.58], [5.69, 1.99, 32.28], [-0.69, 1.72, 30.93], [2.29, 2.63, 43.5], [0.57, 2.97, 42.24], [2.28, 2.64, 40.81], [0.57, 2.97, 38.52], [2.28, 2.64, 37.17], [0.56, 2.97, 35.82], [2.28, 2.65, 33.53], [0.56, 2.89, 32.25], [2.17, 2.55, 30.84]], "relaxed_positions_A": [[-2.0, 5.76, 6.9], [-3.78, 6.79, 8.46], [-2.0, 3.7, 8.46], [-0.22, 6.79, 8.47], [1.99, 3.46, 9.34], [-0.03, 4.62, 9.6], [1.99, 1.13, 9.6], [4.02, 4.62, 9.61], [5.98, 1.15, 8.98], [2.0, 1.17, 12.02], [0.01, 4.61, 12.02], [5.99, 1.16, 11.7], [3.98, 4.61, 12.03], [2.0, 5.77, 12.76], [3.99, 2.31, 12.76], [-2.0, 5.77, 12.76], [0.0, 2.31, 12.76], [3.99, 2.31, 15.21], [2.0, 5.77, 15.21], [0.0, 2.31, 15.21], [-2.0, 5.77, 15.21], [0.0, 0.0, 16.02], [5.99, 3.46, 16.02], [3.99, 0.0, 16.02], [2.0, 3.46, 16.02], [5.99, 3.46, 18.47], [0.0, 0.0, 18.47], [2.0, 3.46, 18.47], [3.99, 0.0, 18.47], [2.0, 1.15, 19.28], [0.0, 4.61, 19.28], [5.99, 1.15, 19.28], [3.99, 4.61, 19.28], [0.0, 4.61, 21.73], [2.0, 1.15, 21.73], [3.99, 4.61, 21.73], [5.99, 1.15, 21.73], [3.99, 2.31, 22.54], [2.0, 5.77, 22.54], [0.0, 2.31, 22.54], [-2.0, 5.77, 22.54], [1.98, 5.72, 24.97], [3.99, 2.31, 25.1], [-1.95, 5.77, 24.97], [-0.03, 2.33, 24.97], [-1.97, 3.51, 25.88], [7.99, -0.01, 25.62], [1.93, 3.45, 25.9], [0.04, 6.87, 25.88], [3.99, 6.95, 28.01], [-1.72, 3.64, 28.36], [0.03, 6.57, 28.37], [1.7, 3.65, 28.4], [2.03, 1.07, 28.76], [3.92, 4.66, 28.75], [6.02, 1.21, 28.76], [4.52, 0.65, 43.52], [2.81, 0.99, 42.26], [4.51, 0.66, 40.83], [2.8, 0.99, 38.53], [4.52, 0.66, 37.19], [2.8, 0.99, 35.84], [4.56, 0.65, 33.54], [2.85, 0.96, 32.31], [4.63, 0.65, 30.85], [-2.33, 6.58, 43.52], [-0.05, 0.0, 42.26], [-2.33, 6.59, 40.83], [7.94, 0.0, 38.53], [-2.33, 6.59, 37.19], [7.94, 0.0, 35.84], [-2.35, 6.57, 33.57], [3.97, 6.94, 32.21], [-2.22, 6.67, 30.92], [-0.04, 4.61, 43.52], [-1.76, 4.94, 42.26], [-0.05, 4.62, 40.83], [-1.76, 4.94, 38.53], [-0.05, 4.62, 37.19], [-1.76, 4.95, 35.84], [-0.02, 4.62, 33.09], [-1.83, 4.98, 32.21], [-0.03, 4.61, 29.87], [2.81, 5.6, 43.52], [1.1, 5.93, 42.26], [2.8, 5.6, 40.83], [1.09, 5.93, 38.53], [2.8, 5.6, 37.19], [1.09, 5.93, 35.84], [2.83, 5.64, 33.58], [1.19, 5.99, 32.21], [2.87, 5.52, 30.92], [5.09, 3.62, 43.52], [3.38, 3.96, 42.26], [5.08, 3.63, 40.83], [3.37, 3.96, 38.53], [5.09, 3.63, 37.19], [3.37, 3.96, 35.84], [5.13, 3.62, 33.53], [3.39, 3.97, 32.3], [5.08, 3.68, 30.84], [-0.61, 1.64, 43.52], [5.66, 1.98, 42.26], [-0.62, 1.65, 40.83], [5.66, 1.98, 38.53], [-0.62, 1.65, 37.19], [5.66, 1.98, 35.84], [-0.58, 1.65, 33.57], [5.7, 2.0, 32.28], [-0.66, 1.7, 30.92], [2.24, 2.63, 43.52], [0.53, 2.97, 42.26], [2.23, 2.64, 40.83], [0.52, 2.97, 38.53], [2.23, 2.64, 37.19], [0.52, 2.97, 35.84], [2.28, 2.64, 33.51], [0.58, 2.88, 32.22], [2.23, 2.58, 30.81]], "largest_force_eV_per_A": 0.034}, "notes_on_the_results": {"warnings": ["Alone, the slab of GaAs has states deep in its gap, as a face that isn't fully reconstructed does. Its bare levels, the dipole and the work may therefore be far from a real surface's, and so may the line-up where the crystals hardly bond.", "The crystals have begun to react or mix, and the values include that. These atoms have lost at least half of their shortest bonds to their own crystal, and are bonded to the other: 1 Pt of Pt₂B (from B to Ga)."]}, "run_times": ["structure search with the learned potential PET-MAD and D3 (119 atoms): 361 s on 16 vCPUs (AMD EPYC).", "r²SCAN+rVV10 potentials and edges of a bulk crystal in our DFT code (2 atoms): 9 s on 16 vCPUs (Intel Xeon).", "HSE06 band edges of a bulk crystal in our DFT code (2 atoms): 11 s on 16 vCPUs (Intel Xeon).", "r²SCAN+rVV10 relaxation of a slab in our DFT code, 5 runs (56 to 119 atoms): 38 to 325 s each on 16 vCPUs (AMD EPYC, Intel Xeon).", "r²SCAN+rVV10 single point of a slab in our DFT code, 2 runs (119 atoms): 514 to 516 s each on 60 vCPUs (Intel Xeon).", "r²SCAN+rVV10 single point of a slab in our DFT code, 3 runs (56 to 63 atoms): 79 to 284 s each on 16 vCPUs (AMD EPYC)."]}